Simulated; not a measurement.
{"film": "amorphous In–Ga–Zn oxide (In:Ga:Zn = 1:2:1)", "defect": "one H in an oxygen vacancy", "series": "Single H atoms in oxygen vacancies in amorphous In–Ga–Zn oxide (In:Ga:Zn = 1:2:1), from site to site", "method": "Plane-wave PAW DFT in our DFT code, at the one k-point (¼, ¼, ¼) and at the film's own fixed lattice. r²SCAN found the structures, with the middle of a smooth cutoff at 330 eV in the searches and then at 540 eV. HSE06, DD-PBE0 and HISS are single points at those structures, at 510 eV. DD-PBE0 has 1/ε∞ = 0.287 of exact exchange, by the film's calculated ε∞, and HISS is a double range-separated hybrid. An even number of electrons was relaxed without spin, and then tested for a lower magnetic state in r²SCAN, but in the hybrids only at saddles with a narrow gap. \"HSE06, relaxed\" is no single point, but has each structure converged again in HSE06. At each charge DFT relaxed starting structures about the site, and for a full shell that stayed there a learned potential proposed more. The lowest form at the site was taken, which needn't be the lowest in the cell. Where hops were searched, it then settled, step by step, into any lower minimum that it reaches with its electrons kept, either over less than 0.2 eV or, if that minimum is no hop away, by a way no higher than its lowest hop. Values are for the settled form unless they say otherwise. Only forms with the H on metal were searched, and a hydroxyl beside trapped electrons may lie lower. Further electrons count as the defect's if a metal within 4.2 Å of the H has a good share of them, so their trap may be a new bond beside it. Some starts at −1 moved metals or an O by 1 to 3 Å to make room for one, and how fast such a form arises is unknown. The learned potential followed up only the first round of those starts, and only where that gave a new or lower form. A hop moves an O or H by over 1.5 Å to another site, or changes what an H is bonded to. It keeps any trapped electrons at every minimum and saddle on its way, and in r²SCAN has a barrier back of at least 0.15 eV. Its barrier is r²SCAN's highest saddle over the start, with no zero-point energy or correction for images. Where it has several, those within 0.1 eV of that one were tested too, and some lower ones, as where its prefactor is large. Its rate adds the waiting time over any of them that lengthens the wait by a quarter or more in some method. An untested one may still be the slowest. A rate is along that one way, and counts no time in any minimum but the start. A hop's end may fall further. A single hop may be undone, so these aren't the activation energies of diffusion. Climbing-image nudged elastic bands (NEBs) ran towards the likeliest neighbouring minima. A saddle was sought at each hump, and any that converged was relaxed down both sides, until saddles, or NEBs with no hump, joined the two ends, or a few rounds had run. The lowest hops found are given, with each sort of end in turn. Rates are from harmonic transition-state theory with quantum modes and no thermal expansion, times Skodje and Truhlar's tunnelling factor for a parabolic barrier. A prefactor is one saddle's rate divided by exp(−barrier/kT), so it includes the zero-point energy, which the barrier leaves out. Every method's rate has r²SCAN's prefactor, in which any other mode within 15 cm⁻¹ of zero counts as 15. The modes are the whole cell's, at the lower cutoff. Structures and charges are r²SCAN's. In, Ga and Zn count as bonded to O within 2.65, 2.35 and 2.5 Å, and to H within 2.45, 2.2 and 2.25. A bond to O is broken or made if it passes that by 0.15 Å on both sides. Coordinates are in Å from the O, the vacant site, the H or the middle of two H.", "film's_making": "The film is modelled by 8 cubic, periodic and stoichiometric cells of 171 atoms, with no surface and no hydrogen of their own. A learned potential cooled each from a melt, at 10 K/ps from 1,900 to 700 K, at no pressure. r²SCAN relaxed the cells to zero pressure, though a cube keeps a shear stress of about 1 GPa, and aged them: it put a vacancy (neutral, and +2) or a proton at each O, or a hydride beside each metal atom, relaxed, undid that and relaxed again, and kept any form that was over 0.04 eV lower with no O–O or metal–metal bond. A wider search can still find lower ones. A sputtered or ALD film isn't made so, and its structure may differ.", "known_errors": "At 34 sites r²SCAN's search was repeated with twice the effort and another seed. Of their 50 lowest barriers, 37 stayed within 0.05 eV. The rest moved by a median of 24%, and three several-fold, mostly as the defect began in another form. At the full cutoff and with opposite finite differences, 12 hops' r²SCAN prefactors moved by 0.08 of a decade (root mean square; 20%), but the harmonic approximation itself wasn't tested. Converged again in cells eight times as large, in r²SCAN at the lower cutoff, 61 barriers moved by 0.10 eV (root mean square; 12% of their mean), and most where the defect rearranges the film widely. Nine more had saddles whose filled level lay over r²SCAN's conduction edge or within 0.3 eV of it, and at least four of those ionised. Even with their electrons kept at the defect, the nine fell by 25% on average (17% in HSE06 at those structures), and two by over 75%. At the same structures, 31 r²SCAN barriers differed in VASP by 0.05 eV (root mean square; 6%). Against the RPA at the same structures, 36 barriers of defects with H were on average 12% lower in r²SCAN, and 7 to 8% in HSE06 and DD-PBE0, while HISS's scattered by 12%. For 24 of bare vacancies, the root mean square difference was 5% in HSE06 and DD-PBE0, 10% in r²SCAN and 14% in HISS.", "lab_check": "We found no measured barrier or rate that is known to be this defect's, so these values are unchecked. Models of films' anneals and transistors' drift that were built on like calculations have missed their tests against measurements.", "cell": {"atoms": "In18 Ga36 Zn18 O99", "side_Å": 13.03, "film's_density_g/cm³": 5.66}, "site": "cell 5, site 157 (In2GaZn), an O that was chosen at random, apart from its cell's others", "charges": [{"charge": "+1", "start": {"vacant_O_site_in_the_perfect_film": {"its_metals_(and_how_many_O_each_has)": "Zn at 1.99 Å (4 O), In at 2.16 Å (6 O), Ga at 2.18 Å (5 O), In at 2.23 Å (6 O)", "Bader_charge_e": -1.33, "electron's_potential_energy_over_the_mean_at_O_eV": 0.48}, "hydrogen_is": "H on metal", "hydrogen": [{"nearest_O_Å": 2.788, "its_metals": "Zn at 1.71 Å (3 O), In at 1.97 Å (5 O)", "Bader_charge_e": -0.49}]}, "search": "36 relaxations at neighbouring places, 24 NEBs and 24 saddles", "hops": [{"hop": "H moves among the metals", "saddles_on_the_way": 1, "H_moves_Å": [3.78], "film's_change": {"furthest_move": "O by 0.60 Å", "move_over_0.5_Å": "1 O and 1 Zn", "bonds_made": "1 Zn–O"}, "saddle": {"its_unstable_mode_moves_most": "H", "hydrogen": [{"nearest_O_Å": 2.418, "its_metals": "Ga at 1.59 Å (4 O)", "Bader_charge_e": -0.4}], "atoms_within_3.5_Å_of_the_moving_H_xyz": "H 0.00 0.00 0.00; Ga 1.19 0.87 -0.59; Ga 0.41 -2.10 -0.99; O 2.02 -1.03 -0.83; O -2.08 -0.68 1.16; O 0.38 2.46 0.26; O 0.47 -2.33 1.08; O 1.16 1.51 -2.29; Ga -1.07 -1.94 2.04; O -1.37 -2.53 -1.02; Zn -2.83 -1.28 -0.61; Zn 0.03 2.46 2.07; In 2.51 -1.68 1.13; Ga -2.49 0.84 2.03; O -0.92 1.16 3.00; O 2.94 1.67 -0.23; O -3.12 0.43 -1.49", "imaginary_wavenumber_cm⁻¹": 165}, "end": {"hydrogen_is": "H on metal", "hydrogen": [{"nearest_O_Å": 2.4, "its_metals": "Ga at 1.71 Å (5 O), Ga at 1.86 Å (4 O)", "Bader_charge_e": -0.47}]}, "end_over_the_start_eV": {"r²SCAN": 1.37, "HSE06": 1.46, "DD-PBE0": 1.51, "HISS": 1.67, "HSE06, relaxed": 1.45}, "barrier_eV": {"r²SCAN": 1.56, "HSE06": 1.62, "DD-PBE0": 1.67, "HISS": 1.81, "HSE06, relaxed": 1.62}, "barrier's_range_across_methods": {"eV": 0.25, "percent_of_their_mean": 15}, "zero-point_change_eV": -0.03, "rates": {"100 °C": {"prefactor_THz": 17.0, "log10_of_the_rate_per_second": {"r²SCAN": -7.8, "HSE06": -8.7, "DD-PBE0": -9.3, "HISS": -11.2, "HSE06, relaxed": -8.6}, "range_in_decades": 3.4, "H's_rate_over_D's": 1.0}, "250 °C": {"prefactor_THz": 17.0, "log10_of_the_rate_per_second": {"r²SCAN": -1.8, "HSE06": -2.4, "DD-PBE0": -2.9, "HISS": -4.2, "HSE06, relaxed": -2.4}, "range_in_decades": 2.4, "H's_rate_over_D's": 1.0}, "400 °C": {"prefactor_THz": 18.0, "log10_of_the_rate_per_second": {"r²SCAN": 1.6, "HSE06": 1.1, "DD-PBE0": 0.7, "HISS": -0.3, "HSE06, relaxed": 1.1}, "range_in_decades": 1.9, "H's_rate_over_D's": 1.1}}}, {"hop": "from H on metal to a hydroxyl", "saddles_on_the_way": 1, "H_moves_Å": [2.25], "film's_change": {"furthest_move": "In by 0.32 Å"}, "saddle": {"its_unstable_mode_moves_most": "H", "hydrogen": [{"nearest_O_Å": 1.361, "next_O_Å": 2.56, "between_those_O_Å": 2.84, "nearest_O's_metals": "Ga at 1.93 Å (4 O), Ga at 1.95 Å (4 O), In at 2.48 Å (5 O)", "its_metals": "Zn at 1.85 Å (3 O)", "Bader_charge_e": 0.07}], "atoms_within_3.5_Å_of_the_moving_H_xyz": "H 0.00 0.00 0.00; O 0.49 0.17 -1.26; Zn -1.61 0.28 0.85; Ga -1.12 -0.69 -1.94; In 0.43 -0.84 2.37; O -2.33 0.35 -0.99; O 2.26 -0.22 1.54; In 2.64 -0.73 -0.41; O -1.44 2.22 1.36; Ga 0.45 1.72 -2.39; O -0.79 -2.48 -1.79; In 0.03 -3.26 0.04; Zn 0.40 2.60 2.02; O 2.03 -2.68 -0.19; O 0.13 1.10 3.21", "imaginary_wavenumber_cm⁻¹": 1332}, "end": {"hydrogen_is": "a hydroxyl", "hydrogen": [{"nearest_O_Å": 0.978, "next_O_Å": 2.61, "between_those_O_Å": 3.26, "nearest_O's_metals": "Ga at 1.93 Å (4 O), Ga at 1.99 Å (4 O)", "Bader_charge_e": 0.57}], "trapped_electrons": {"of_the_highest_filled_level": "Zn with 3 O has 18% (and gains 0.44 e), In with 5 O has 16% (and gains 0.56 e)", "closest_of_those_metals": "Zn–In at 2.69 Å, against 3.13 in the perfect film"}}, "end_over_the_start_eV": {"r²SCAN": 0.93, "HSE06": 0.94, "DD-PBE0": 1.01, "HISS": 1.25, "HSE06, relaxed": 0.94}, "barrier_eV": {"r²SCAN": 1.56, "HSE06": 1.69, "DD-PBE0": 1.78, "HISS": 2.06, "HSE06, relaxed": 1.68}, "barrier's_range_across_methods": {"eV": 0.5, "percent_of_their_mean": 28}, "zero-point_change_eV": -0.09, "rates": {"100 °C": {"prefactor_THz": 1000.0, "log10_of_the_rate_per_second": {"r²SCAN": -6.1, "HSE06": -7.9, "DD-PBE0": -9.1, "HISS": -12.8, "HSE06, relaxed": -7.7}, "range_in_decades": 6.7, "H's_rate_over_D's": 4.2}, "250 °C": {"prefactor_THz": 270.0, "log10_of_the_rate_per_second": {"r²SCAN": -0.6, "HSE06": -1.9, "DD-PBE0": -2.8, "HISS": -5.4, "HSE06, relaxed": -1.8}, "range_in_decades": 4.8, "H's_rate_over_D's": 2.2}, "400 °C": {"prefactor_THz": 170.0, "log10_of_the_rate_per_second": {"r²SCAN": 2.5, "HSE06": 1.5, "DD-PBE0": 0.9, "HISS": -1.2, "HSE06, relaxed": 1.6}, "range_in_decades": 3.7, "H's_rate_over_D's": 1.8}}}, {"hop": "from H on metal to a hydroxyl", "saddles_on_the_way": 1, "H_moves_Å": [2.71], "film's_change": {"furthest_move": "In by 0.32 Å"}, "saddle": {"its_unstable_mode_moves_most": "H", "hydrogen": [{"nearest_O_Å": 1.407, "next_O_Å": 2.56, "between_those_O_Å": 3.11, "nearest_O's_metals": "Zn at 2.01 Å (4 O), In at 2.09 Å (5 O), In at 2.24 Å (5 O)", "its_metals": "In at 1.97 Å (5 O), Zn at 1.99 Å (3 O)", "Bader_charge_e": 0.03}], "atoms_within_3.5_Å_of_the_moving_H_xyz": "H 0.00 0.00 0.00; O 1.36 0.01 0.37; In -0.14 -0.99 1.70; Zn -1.98 0.20 -0.03; O 0.25 0.03 -2.54; In 2.03 -0.75 -1.46; O -0.38 1.05 2.38; Zn -0.05 2.51 1.13; O -1.88 2.15 0.46; O -2.60 0.30 -1.87; Zn 2.74 1.11 1.31; O 1.52 -2.70 -1.02; O 1.78 2.74 0.40; Ga -1.43 -0.75 -2.88; O 0.08 -3.09 1.28; In -0.48 -3.30 -0.82", "imaginary_wavenumber_cm⁻¹": 1463}, "end": {"hydrogen_is": "a hydroxyl", "hydrogen": [{"nearest_O_Å": 0.968, "next_O_Å": 2.15, "between_those_O_Å": 2.7, "nearest_O's_metals": "Zn at 2.03 Å (5 O), In at 2.14 Å (5 O), In at 2.40 Å (5 O)", "Bader_charge_e": 0.55}], "trapped_electrons": {"of_the_highest_filled_level": "In with 5 O has 20% (and gains 0.67 e), Zn with 3 O has 18% (and gains 0.36 e)", "closest_of_those_metals": "In–Zn at 2.67 Å, against 3.13 in the perfect film"}}, "end_over_the_start_eV": {"r²SCAN": 0.42, "HSE06": 0.4, "DD-PBE0": 0.45, "HISS": 0.62, "HSE06, relaxed": 0.4}, "barrier_eV": {"r²SCAN": 1.71, "HSE06": 1.8, "DD-PBE0": 1.87, "HISS": 2.12, "HSE06, relaxed": 1.79}, "barrier's_range_across_methods": {"eV": 0.42, "percent_of_their_mean": 22}, "zero-point_change_eV": -0.08, "rates": {"100 °C": {"prefactor_THz": 600.0, "log10_of_the_rate_per_second": {"r²SCAN": -8.3, "HSE06": -9.5, "DD-PBE0": -10.5, "HISS": -13.9, "HSE06, relaxed": -9.4}, "range_in_decades": 5.6, "H's_rate_over_D's": 6.4}, "250 °C": {"prefactor_THz": 110.0, "log10_of_the_rate_per_second": {"r²SCAN": -2.4, "HSE06": -3.3, "DD-PBE0": -4.0, "HISS": -6.4, "HSE06, relaxed": -3.2}, "range_in_decades": 4.0, "H's_rate_over_D's": 2.3}, "400 °C": {"prefactor_THz": 63.0, "log10_of_the_rate_per_second": {"r²SCAN": 1.0, "HSE06": 0.4, "DD-PBE0": -0.2, "HISS": -2.1, "HSE06, relaxed": 0.4}, "range_in_decades": 3.1, "H's_rate_over_D's": 1.8}}}]}], "note_on_the_runs": "A run of rough relaxations has up to four, with the time of all and the steps of the longest.", "run_times": ["rough r²SCAN relaxations of a search, in our DFT code, 9 runs (171 atoms): 266 to 499 s each on 8 vCPUs (AMD EPYC).", "rough r²SCAN bands, with their saddles and descents, in our DFT code, 24 runs (171 atoms): 131 to 2,108 s each on 8 vCPUs (AMD EPYC).", "r²SCAN saddle search and single point, in our DFT code, 3 runs (171 atoms): 277 to 342 s each on 8 vCPUs (AMD EPYC, Intel Xeon).", "single points in HSE06, DD-PBE0, HISS, with the search for lower states, in our DFT code, 6 runs (171 atoms): 38 to 54 s each on one H200.", "HSE06 saddle search and single point, in our DFT code, 3 runs (171 atoms): 28 to 34 s each on one H200.", "r²SCAN relaxation and single point, in our DFT code, 3 runs (171 atoms): 251 to 292 s each on 8 vCPUs (AMD EPYC).", "HSE06 relaxation and single point, in our DFT code, 3 runs (171 atoms): 20 to 35 s each on one H200.", "the whole cell's rough r²SCAN force constants, by finite differences, in our DFT code, 4 runs (171 atoms): 178 to 219 s each on one H200."]}